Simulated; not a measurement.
{"property": "ideal shear strength", "host": "BN", "host_structure": "layered hexagonal", "load": "shear on (1 0 -1 0) along [-1 2 -1 0]", "series": ["Ideal strengths of layered hexagonal BN", "The ideal strength of layered hexagonal crystals in shear on (1 0 -1 0) along [-1 2 -1 0]"], "definition": "The crystal's (1 0 -1 0) planes, whose normal is z, are sheared evenly towards [-1 2 -1 0], which is x, with its atoms and the other five stresses relaxed. The ideal strength is the first peak of the true stress against the engineering strain, along a path that keeps the cell's periodicity and the symmetry that the load leaves. It is an upper bound for a crystal with no defects, and real ones usually fail far below it.", "method": "r²SCAN+rVV10, rev-vdW-DF2 and optB88-vdW each relaxed the crystal and followed its own path, in VASP 6.6.1 (a patched build), in a cell of 4 atoms with 4,000 k-points and Gaussian smearing of 0.1 eV. All values are from plane waves to 600 eV and the PAW datasets B_GW and N_GW_new. Stresses were corrected for the basis's Pulay stress. An optimiser of ours relaxed whatever the load's symmetry leaves free, until what was left should change the stress by about 1% or 0.02 GPa, though a point, even the peak, can be some 6% high where the crystal is about to give way. The highest point was then nudged, within that symmetry, and relaxed again more tightly. A fall of under 2% or 0.03 GPa isn't counted as a peak. The peak is the highest calculated point, so its strain can be off by half a step, and its stress can be about 2% low. HSE06 is a single point at r²SCAN+rVV10's peak, on 243 k-points. Its stress is the slope of its energy along that path, with r²SCAN+rVV10's change to the finer mesh added, so it only estimates its own peak. It has no dispersion. The runs had no spin. r²SCAN+rVV10's path was tested near its highest stress, and further back if it was unstable there. The test took the phonons by finite displacements (Phonopy), at the 8 wavevectors of a supercell of 32 atoms with 96 k-points, and long waves in every direction from the elastic constants under that stress. It misses instabilities at other wavevectors, and any that has healed by that strain. Wavevectors are in the conventional cell's reciprocal vectors. Gaps are those on the k-mesh. There is no spin–orbit coupling, zero-point motion or temperature.", "known_errors": "On the cases calculated so far, the main method missed its check against published measurements, most of them taken from abstracts or at second hand: a crystal's lowest limit in shear differed from the stress at an indenter's first pop-in by 38% (1.9 GPa) at the median of 22 crystals, and was the higher in 12, and the order was right in 83% of the pairs whose measurements differ by over 30%. In a sample of cases, a finer k-mesh with less smearing moved most peaks by under 1%, but several metals' by up to 7%. Where a curve pauses, the mesh can also decide whether that pause counts as the first peak, and so change the value severalfold. Single points in a second code, our DFT code, on the same structures gave most peak stresses within 2%, and all over 1 GPa within 6%. Where PBEsol's peak was estimated in the same way as HSE06's, as a test, it missed that functional's own by 1% at the median, but by over 10% in a few cases. ", "peak_stress_GPa": {"r2SCAN+rVV10": 95.6, "rev-vdW-DF2": 90.4, "optB88-vdW": 89.2, "HSE06": 98.2}, "agreement": "The methods span 9 GPa, or 10% of their mean size.", "strain_at_the_peak_percent": {"r2SCAN+rVV10": 38.5, "rev-vdW-DF2": 38.5, "optB88-vdW": 38.5}, "how_the_path_ends": {"r2SCAN+rVV10, rev-vdW-DF2 and optB88-vdW": "The stress passes through a smooth peak."}, "earlier_instability": "In r²SCAN+rVV10 the path becomes unstable at about 1.62% strain and 5.89 GPa, which is 6% of its highest stress, by a long elastic wave that runs along about (-0.7, 0, 0.7) in x, y and z and moves the atoms along (0, -1, 0). Beyond that the crystal would leave this path. It may fail there, or turn into a less symmetric form that carries more, which wasn't followed.", "peak_stress_over_modulus_under_this_load_r2SCAN+rVV10": 0.263, "unstrained_crystal": {"space_group": "P6_3/mmc (194)", "conventional_cell_to_which_the_indices_refer": {"r2SCAN+rVV10": {"a_ang": 2.499, "c_ang": 6.526, "gamma": 120.0}, "rev-vdW-DF2": {"a_ang": 2.511, "c_ang": 6.542, "gamma": 120.0}, "optB88-vdW": {"a_ang": 2.511, "c_ang": 6.591, "gamma": 120.0}}, "modulus_under_this_load_from_the_elastic_constants_r2SCAN+rVV10_GPa": 364, "the_same_from_a_parabola_through_the_path's_first_three_points_r2SCAN+rVV10_GPa": 365, "structure_r2SCAN+rVV10": {"cell_ang": [[-1.25, 0.0, 2.164], [2.499, 0.0, 0.0], [0.0, 6.526, 0.0]], "atoms_ang": ["B 1.250 1.632 0.721", "B 0.000 4.895 1.443", "N 1.250 4.895 0.721", "N 0.000 1.632 1.443"]}}, "path_r2SCAN+rVV10": {"columns": ["strain_percent", "stress_GPa", "energy_meV_per_atom", "volume_change_percent", "strain_along_z_percent", "the_B–N_bond_that_stretches_most_ang", "space_between_layers_ang", "gap_eV"], "rows": ["0.0 | 0.0 | 0.0 | 0.0 | 0.0 | 1.443 | 3.263 | 4.77", "1.4 | 5.1 | 2.0 | 0.0 | 0.0 | 1.448 | 3.263 | 4.72", "3.5 | 12.7 | 12.3 | 0.0 | 0.1 | 1.457 | 3.262 | 4.63", "7.0 | 25.2 | 48.9 | -0.1 | 0.3 | 1.471 | 3.258 | 4.47", "10.5 | 37.4 | 109.3 | -0.3 | 0.6 | 1.486 | 3.248 | 4.3", "14.0 | 48.9 | 192.5 | -0.4 | 1.1 | 1.502 | 3.24 | 4.08", "17.5 | 59.7 | 297.0 | -0.4 | 1.6 | 1.519 | 3.231 | 3.91", "21.0 | 69.4 | 421.1 | -0.6 | 2.3 | 1.537 | 3.218 | 3.71", "24.5 | 78.2 | 562.4 | -1.2 | 3.1 | 1.557 | 3.186 | 3.45", "28.0 | 85.7 | 717.7 | -1.6 | 3.8 | 1.577 | 3.166 | 3.27", "31.5 | 91.0 | 883.0 | -2.2 | 4.7 | 1.6 | 3.128 | 2.94", "35.0 | 94.4 | 1055.0 | -2.7 | 5.6 | 1.625 | 3.099 | 2.26", "38.5 | 95.6 | 1227.5 | -3.8 | 6.4 | 1.658 | 3.05 | 1.66", "42.0 | 94.1 | 1398.2 | -5.1 | 7.2 | 1.686 | 2.997 | 1.18"]}, "tests_of_stability_r2SCAN+rVV10": {"columns": ["strain_percent", "lowest_phonon", "stiffness_of_the_softest_long_wave_GPa"], "rows": ["1.4 | 1.55 THz at Γ | 0.8", "3.5 | 1.49 THz at Γ | -7.2", "7.0 | 1.43 THz at Γ | -20.2", "14.0 | 1.26 THz at Γ | -44.9", "21.0 | 1.39i THz at q = (0.25, -0.375, 0.5) | -65.3", "35.0 | 6.50i THz at q = (0.25, -0.375, 0.5) | -81.6"]}, "path_rev-vdW-DF2_strain_percent_and_stress_GPa": "0.0 0.0; 1.4 4.78; 3.5 11.9; 7.0 23.6; 10.5 35.0; 14.0 45.8; 17.5 56.1; 21.0 65.1; 24.5 73.5; 28.0 80.6; 31.5 86.0; 35.0 89.3; 38.5 90.4; 42.0 88.9", "path_optB88-vdW_strain_percent_and_stress_GPa": "0.0 0.0; 1.4 4.78; 3.5 11.9; 7.0 23.6; 10.5 34.9; 14.0 45.7; 17.5 56.0; 21.0 65.2; 24.5 73.3; 28.0 80.1; 31.5 85.1; 35.0 88.6; 38.5 89.2; 42.0 88.1", "at_the_highest_stress_r2SCAN+rVV10": {"space_group": "P2_1/m (11)", "stresses_xx_yy_zz_yz_xz_xy_GPa_tension_positive": [-0.17, 0.0, -0.03, 0.0, 95.6, 0.0], "bonds_in_the_cell_with_their_lengths_unstrained_and_here_ang": ["2 B–N: 1.44 to 1.66", "2 B–N: 1.44 to 1.56", "2 B–N: 1.44 to 1.34"], "structure": {"cell_ang": [[-0.375, 0.0, 2.303], [2.417, 0.0, 0.0], [0.0, 6.1, 0.0]], "atoms_ang": ["B 1.306 1.525 0.867", "B 0.736 4.575 1.436", "N 1.748 4.575 0.556", "N 0.294 1.525 1.746"]}}, "gaps_there_on_HSE06's_mesh_eV": {"HSE06": 2.77, "r2SCAN+rVV10": 1.95}, "run_times": ["r²SCAN+rVV10 relaxation of the crystal, in VASP (4 atoms): 187 s on 16 vCPUs (AMD EPYC).", "r²SCAN+rVV10 relaxations along the path, in VASP, 3 runs (4 atoms): 236 to 1,282 s each on 16 vCPUs (AMD EPYC).", "HSE06 single point at the peak, in VASP (4 atoms): 276 s on 32 vCPUs (AMD EPYC).", "r²SCAN+rVV10 single point at the peak, in VASP (4 atoms): 24 s on 16 vCPUs (AMD EPYC).", "r²SCAN+rVV10 phonons and stiffness of the unstrained crystal, in VASP (32 atoms): 590 s on 32 vCPUs (AMD EPYC).", "r²SCAN+rVV10 phonons and stiffness of the strained crystal, in VASP, 6 runs (32 atoms): 1,330 to 1,927 s each on 32 vCPUs (AMD EPYC, Intel Xeon).", "rev-vdW-DF2 relaxation of the crystal, in VASP (4 atoms): 55 s on 16 vCPUs (Intel Xeon).", "rev-vdW-DF2 relaxations along the path, in VASP, 2 runs (4 atoms): 161 to 1,368 s each on 16 vCPUs (AMD EPYC, Intel Xeon).", "optB88-vdW relaxation of the crystal, in VASP (4 atoms): 56 s on 16 vCPUs (AMD EPYC).", "optB88-vdW relaxations along the path, in VASP (4 atoms): 1,151 s on 16 vCPUs (AMD EPYC)."]}